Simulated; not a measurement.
{"formula": "Y3MgPd8", "space_group": "R3m", "property": "plasma frequency and Fermi velocity", "method": {"name": "r²SCAN", "program": "The DFT code and BoltzTraP2 26.3.1", "known_error": "In our tests on 28 metals, its plasma frequencies missed the measured ones by 13% in the median and were mostly too high, most of all in the magnets Fe and FeSn, at 1.7 and 2.6 times the measured."}, "notes": ["BoltzTraP2 interpolated the bands from 290 irreducible k-points. The sums over the Fermi surface are at 300 K, without spin–orbit coupling. The plasma frequency is Drude's, unscreened. All electrons are taken to have one mean free path λ, which isn't calculated. Correlations that make electrons heavier are left out."], "values": {"plasma_frequency_eV": 3.23, "rms_fermi_velocity_1e5_m_per_s": 4.67, "resistivity_times_mean_free_path_1e-16_ohm_m2": 23.2, "lowest_plasma_frequency_eV": 3.2, "highest_plasma_frequency_eV": 3.24, "resistivity_times_mean_free_path_along_best_axis_1e-16_ohm_m2": 23.0, "resistivity_times_mean_free_path_along_worst_axis_1e-16_ohm_m2": 23.5}, "structure": {"cell": {"a": 5.367, "c": 26.353}, "sites": [["Y", "3a", 0, 0, 0], ["Y", "3a", 0, 0, 0.1285], ["Y", "3a", 0, 0, 0.5137], ["Mg", "3a", 0, 0, 0.6361], ["Pd", "3a", 0, 0, 0.318], ["Pd", "3a", 0, 0, 0.8181], ["Pd", "9b", 0.1667, 0.8333, 0.4016], ["Pd", "9b", 0.1677, 0.8323, 0.9015]], "relaxed_in": "r²SCAN", "starting_structure": "a guess, made by putting other elements into a known structure and scaling its cell"}, "ground_state": {"method": "r²SCAN", "program": "dft", "energy_above_hull_meV_per_atom": 112, "magnetic_order": "none"}, "notes_on_the_results": {"notes": ["The plasma frequency is 3.24 eV in the ab plane and 3.20 along c, with a root mean square of 3.23. On their own k-mesh, these sums have 0.33 states per eV and atom at the Fermi level.", "The resistivity times λ is 23.0 × 10⁻¹⁶ Ω m² in the ab plane and 23.5 along c, with a harmonic mean of 23.2."]}, "run_times": {"this_property": ["r²SCAN single point with band energies (12 atoms, 242 k-points, bands at 48 k-points): 63 s on 4 vCPUs (Intel Xeon).", "r²SCAN single point with band energies, 4 runs (12 atoms, 242 k-points): from 11 s (bands at 98 k-points) to 70 s (bands at 320 k-points) on 16 vCPUs, summing to 3.1 min.", "BoltzTraP2, band interpolation and Boltzmann transport, 3 runs (12 atoms, 9 bands): from 2 s (48 irreducible k-points) to 4 s (290 irreducible k-points) on 4 vCPUs (AMD EPYC), summing to 9 s.", "Together these used 54 vCPU-minutes."]}}